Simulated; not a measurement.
{"property": "segregation of a dopant, solute or vacancy to a planar fault", "host": "Si", "host_structure": "hexagonal-diamond", "fault": "I3 (T2) stacking fault on (0 0 0 1)", "guest": "interstitial H, at a charge of +1", "series": ["Interstitials at the I3 (T2) stacking fault on (0 0 0 1) in hexagonal-diamond Si"], "definition": "A segregation energy is that of the cell with the guest at a site, less that with it at the reference, 15.8 Å from the fault's middle. A negative one means that the fault binds the guest. The cell has a uniform background of opposite charge, and no free carriers. The record is for this charge alone, which needn't be the stable one.", "method": "r²SCAN, with plane waves and PAW, in a fixed periodic cell of 240 sites, in which the faults lie 32 Å apart and the guest 13.3 Å from its images. The learned potential PET-MAD, which knows no charge, relaxed 18 starts, in the empty spheres and bonds near the fault and far from it. r²SCAN relaxed every atom from 12 starts, among them the potential's lowest forms, shaken and without symmetry. The plane waves faded out smoothly about a cutoff of 510 eV, with Gaussian smearing of 0.01 eV, and energies are taken to zero width. The k-mesh was 2×2×1, shifted off Γ. The DFT code's search for lower electronic states ran on each final structure, and included magnetic ones. HSE06 and PBEsol repeated the main sites as single points on r²SCAN's structures, at 480 and 480 eV. The structures were scaled by 0.998 for PBEsol, which brings the pure host to that functional's own volume. There is no spin–orbit coupling, and no vibration or temperature. Neighbours are listed out to 2.87 Å, or to 1.22 times the nearest one's distance if that is more.", "known_errors": "No segregation energy has been checked against a measurement. Wider or longer cells moved ten guests' energies by 0.003 eV (3%) on average, and at most by 0.019. A search with about three times the starts, and harder shakes, changed one of 32 cases drawn at random by over 0.01 eV: an interstitial H, by 0.08. None of those guests had a lone pair.", "segregation_energy_on_the_lowest_site_found_in_or_beside_the_fault_eV": {"r2SCAN": -0.022, "HSE06": -0.014, "PBEsol": -0.018}, "agreement": "The methods agree on the sign. They span 0.008, or 44% of their mean size.", "sites": [{"height_ang": 0.0, "segregation_energy_eV": {"r2SCAN": -0.022, "HSE06": -0.014, "PBEsol": -0.018}, "r2SCAN": {"neighbours_ang": "2 Si at 1.592", "bader_charge_e": -0.76, "gap_on_a_mesh_that_misses_the_band_edges_eV": 0.73}}, {"height_ang": -0.33, "segregation_energy_eV": {"r2SCAN": 0.703}, "r2SCAN": {"neighbours_ang": "1 Si at 1.615, 1 Si at 2.357, 2 Si at 2.658, 2 Si at 2.695", "bader_charge_e": -0.5, "moment_muB": 0.13, "gap_on_a_mesh_that_misses_the_band_edges_eV": 0.0}}, {"height_ang": -1.53, "segregation_energy_eV": {"r2SCAN": 0.052}, "r2SCAN": {"neighbours_ang": "1 Si at 1.577, 1 Si at 1.586", "gap_on_a_mesh_that_misses_the_band_edges_eV": 0.5}}, {"height_ang": -3.16, "segregation_energy_eV": {"r2SCAN": 0.055}, "r2SCAN": {"neighbours_ang": "2 Si at 1.584", "gap_on_a_mesh_that_misses_the_band_edges_eV": 0.67}}, {"height_ang": -4.78, "segregation_energy_eV": {"r2SCAN": 0.049}, "r2SCAN": {"neighbours_ang": "1 Si at 1.577, 1 Si at 1.586", "gap_on_a_mesh_that_misses_the_band_edges_eV": 0.52}}, {"height_ang": 14.24, "segregation_energy_eV": {"r2SCAN": 0.051}, "r2SCAN": {"neighbours_ang": "2 Si at 1.582", "bader_charge_e": -0.77, "gap_on_a_mesh_that_misses_the_band_edges_eV": 0.54}}, {"height_ang": -15.49, "segregation_energy_eV": {"r2SCAN": 0.693}, "r2SCAN": {"neighbours_ang": "1 Si at 1.602, 1 Si at 2.419, 2 Si at 2.658, 2 Si at 2.675", "bader_charge_e": -0.54, "moment_muB": 0.1, "gap_on_a_mesh_that_misses_the_band_edges_eV": 0.0}}, {"height_ang": -15.83, "role": "the reference", "stands_at_eV": 0.0, "r2SCAN": {"neighbours_ang": "2 Si at 1.590", "bader_charge_e": -0.76, "gap_on_a_mesh_that_misses_the_band_edges_eV": 0.84}}], "clean_fault_r2SCAN": {"energy_mJ_per_m2": -83.7, "expansion_along_the_normal_ang": -0.052, "volume_for_each_site_ang3": 20.13}, "perfect_crystal_r2SCAN": {"space_group": "P6_3/mmc (194)", "unstrained_cell_to_which_the_indices_refer": {"a_ang": 3.832, "b_ang": 3.832, "c_ang": 6.342, "alpha": 90.0, "beta": 90.0, "gamma": 120.0}, "bulk_modulus_at_fixed_shape_and_sites_GPa": 97, "unstrained_gap_eV": 0.61}, "structures_r2SCAN": {"about": "The atoms are those nearest the guest, in Å from it, with z along the fault's normal.", "cell_ang": [[11.497, -6.638, 0.0], [0.0, 13.275, 0.0], [0.0, 0.0, 31.66]], "at_a_height_of_0.0_ang": ["H 0.000 0.000 0.000", "Si 0.002 0.001 -1.592", "Si 0.002 0.001 1.592", "Si -1.977 -1.141 -2.040", "Si -1.977 -1.141 2.040", "Si 0.002 2.286 -2.039", "Si 0.002 2.286 2.039", "Si 1.981 -1.142 -2.039", "Si 1.981 -1.142 2.039", "Si -3.840 0.012 -1.188", "Si -3.840 0.012 1.188", "Si -1.910 -3.332 -1.188", "Si -1.910 -3.332 1.188", "Si -1.928 3.323 -1.188", "Si -1.928 3.323 1.188", "Si 1.914 -3.332 -1.188", "Si 1.914 -3.332 1.188", "Si 1.933 3.323 -1.188", "Si 1.933 3.323 1.188", "Si 3.844 0.012 -1.188", "Si 3.844 0.012 1.188"], "at_the_reference": ["H 0.000 0.000 0.000", "Si 0.000 0.000 -1.590", "Si 0.000 0.000 1.590", "Si -1.980 -1.143 2.041", "Si -1.980 -1.143 -2.041", "Si 1.980 -1.143 2.041", "Si 1.980 -1.144 -2.041", "Si 0.000 2.286 2.042", "Si 0.000 2.286 -2.042", "Si 1.930 3.322 -1.186", "Si 1.930 3.322 1.186", "Si 3.842 0.011 -1.186", "Si 3.842 0.011 1.186", "Si -1.931 3.322 -1.186", "Si -1.931 3.322 1.186", "Si -1.912 -3.334 -1.186", "Si -1.912 -3.334 1.186", "Si 1.911 -3.334 -1.186", "Si 1.911 -3.334 1.186", "Si -3.843 0.011 -1.186", "Si -3.843 0.011 1.186"]}, "run_times": ["r²SCAN relaxation of the perfect crystal, in the DFT code (4 atoms): 8 s on 8 vCPUs (AMD EPYC).", "r²SCAN relaxation of a fault, with single points of it and of the perfect crystal, in the DFT code (20 atoms): 24 s on 16 vCPUs (AMD EPYC).", "a search of a guest's sites and forms on the learned potential PET-MAD (240 atoms): 153 s on 16 vCPUs (AMD EPYC).", "r²SCAN runs of the wide cell without a guest, in the DFT code, 2 runs (240 atoms): 41 to 78 s each on 16 vCPUs (AMD EPYC, Intel Xeon).", "r²SCAN relaxation and single point of a guest at one site, in the DFT code, 12 runs (241 atoms): 484 to 3,361 s each on 16 vCPUs (AMD EPYC, Intel Xeon).", "HSE06 single points on r²SCAN's structures, in the DFT code (241 atoms): 2,866 s on 32 vCPUs (Intel Xeon).", "PBEsol search for the perfect crystal's volume, in the DFT code (4 atoms): 22 s on 8 vCPUs (Intel Xeon).", "PBEsol single points on r²SCAN's structures, in the DFT code, 2 runs (241 atoms): 210 to 225 s each on 16 vCPUs (Intel Xeon)."]}